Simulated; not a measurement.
{"series": "The midpoint of the slip by 1/6[1 1 -2] on (1 1 1) in fcc Al(1−x)Zn(x)", "what_changes": "the composition", "about": "These values are gathered from the members' own records, and the series may have further members that aren't given here. A pair of members is compared in the methods that have both. The methods disagree on it if two put it in opposite orders, each by more than any stated margin, and it's otherwise too close to tell if one is within that margin. Signs are counted likewise. A percentage is null where the mean size is within the margin. Agreement between methods doesn't show that they're right.", "quantities": [{"quantity": "the fault's energy, in mJ/m²", "methods_and_checks": ["r²SCAN relaxed a member in the DFT code, with plane waves and PAW, and any other functional is a single point on that structure, scaled to its own volume but for HSE06 and TASK. The energy of slip hasn't been checked against measurements."], "members": [{"member": "x = 0", "r2SCAN": 209.0, "PBEsol": 162.0, "RPBE": 147.0}, {"member": "x = 0.083", "note": "Its 3 quasirandom cells span 0.3 mJ/m².", "r2SCAN": 208.0, "PBEsol": 161.0, "RPBE": 143.0}, {"member": "x = 0.167", "note": "Its 3 quasirandom cells span 0.6 mJ/m².", "r2SCAN": 194.0, "PBEsol": 156.0, "RPBE": 139.0}, {"member": "x = 0.333", "note": "Its 3 quasirandom cells span 2.7 mJ/m².", "r2SCAN": 181.0, "PBEsol": 155.0, "RPBE": 133.0}], "agreement": {"margin": 3.0, "all methods": {"on_each_member's_sign": {"agree": 4, "disagree": 0}, "on_each_pair's_order": {"agree": 4, "disagree": 0, "too_close_to_tell": 2}}, "PBEsol against r2SCAN": {"on_each_member's_sign": {"agree": 4, "disagree": 0}, "on_each_pair's_order": {"agree": 4, "disagree": 0, "too_close_to_tell": 2}, "mean_difference": -39.5, "mean_absolute_difference_as_percent_of_the_mean_size": 19.9, "mean_absolute_difference_in_changes_between_members_as_percent_of_their_mean_size": 73.5}, "RPBE against r2SCAN": {"on_each_member's_sign": {"agree": 4, "disagree": 0}, "on_each_pair's_order": {"agree": 5, "disagree": 0, "too_close_to_tell": 1}, "mean_difference": -57.5, "mean_absolute_difference_as_percent_of_the_mean_size": 29.0, "mean_absolute_difference_in_changes_between_members_as_percent_of_their_mean_size": 59.2}}}]}